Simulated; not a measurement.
{"formula": "MnPd7", "space_group": "Cmmm", "property": "plasma frequency and Fermi velocity", "method": {"name": "r²SCAN", "program": "The DFT code and BoltzTraP2 26.3.1", "known_error": "In our tests on 28 metals, its plasma frequencies missed the measured ones by 13% in the median and were mostly too high, most of all in the magnets Fe and FeSn, at 1.7 and 2.6 times the measured."}, "notes": ["BoltzTraP2 interpolated the bands from 1917 irreducible k-points. The sums over the Fermi surface are at 300 K, without spin–orbit coupling. The plasma frequency is Drude's, unscreened. All electrons are taken to have one mean free path λ, which isn't calculated. Correlations that make electrons heavier are left out.", "These are the figures of the magnetic order that is given, and can change much with that order.", "The remaining notes are on the crystal's structure and ground state.", "r²SCAN can give a metal moments that are too large, or that the real one lacks, and can choose the wrong order."], "values": {"plasma_frequency_eV": 5.11, "rms_fermi_velocity_1e5_m_per_s": 4.25, "resistivity_times_mean_free_path_1e-16_ohm_m2": 10.9, "lowest_plasma_frequency_eV": 4.83, "highest_plasma_frequency_eV": 5.37, "resistivity_times_mean_free_path_along_best_axis_1e-16_ohm_m2": 9.78, "resistivity_times_mean_free_path_along_worst_axis_1e-16_ohm_m2": 12.2, "spin_polarisation_of_current_percent": 44}, "structure": {"cell": {"a": 5.518, "b": 11.062, "c": 3.913}, "sites": [["Mn", "2a", 0, 0, 0], ["Pd", "2b", 0.5, 0, 0], ["Pd", "4i", 0, 0.2464, 0], ["Pd", "8q", 0.2491, 0.1241, 0.5]], "relaxed_in": "r²SCAN", "starting_structure": "a guess, made by putting other elements into another crystal's structure, and relaxing or resizing it with learned potentials"}, "ground_state": {"method": "r²SCAN", "program": "dft", "energy_above_hull_meV_per_atom": 3, "magnetic_order": "ferromagnetic"}, "notes_on_the_results": {"notes": ["The plasma frequency is 5.37 eV along a, 5.13 along c and 4.83 along b, with a root mean square of 5.11.", "The resistivity times λ is 9.78 × 10⁻¹⁶ Ω m² along a, 11.0 along c and 12.2 along b, with a harmonic mean of 10.9.", "The mean plasma frequency is 4.34 eV for the majority spin and 2.70 eV for the minority spin, which add in squares. In these sums the two spins have 0.15 and 0.68 states per eV and atom, with root-mean-square velocities of 8.56 and 2.47 × 10⁵ m/s. With one relaxation time, the current's spin polarisation is 44%, in favour of the majority spin."]}, "run_times": {"this_property": ["r²SCAN single point with band energies, 12 runs (8 atoms, 864 k-points, spin-polarised): from 20 s to 35 s (both of those: bands at 384 k-points) on 16 vCPUs (AMD EPYC), summing to 5.2 min.", "BoltzTraP2, band interpolation and Boltzmann transport, 4 runs (8 atoms): from 27 s (20 bands, 106 irreducible k-points) to 66 s (20 bands, 1,917 irreducible k-points) on 4 vCPUs (AMD EPYC), summing to 2.8 min.", "Together these used 94 vCPU-minutes."]}}